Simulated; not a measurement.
{"series": "Adsorption of the radicals CH3, NH2, OH and F on a free sheet of graphene", "what_changes": "the element", "about": "These values are gathered from the members' own records, and the series may have further members that aren't given here. A pair of members is compared in the methods that have both. The methods disagree on it if two put it in opposite orders, each by more than any stated margin, and it's otherwise too close to tell if one is within that margin. Signs are counted likewise. A percentage is null where the mean size is within the margin. Agreement between methods doesn't show that they're right.", "quantities": [{"quantity": "adsorption energy, in eV", "methods_and_checks": ["Plane-wave PAW DFT, with one adsorbate in a periodic slab's cell. A learned potential proposed the poses, r²SCAN+rVV10 relaxed the best, and the other functionals took its lowest structure, which they relaxed again on metals and left as it was elsewhere, so another form may be lower in them. Each value is for the lowest structure found in which the adsorbate stays whole, counted from the clean slab and the free adsorbate, and is negative for binding. A member that reacted in every start, or in effect in its lowest structure, is missing. Reactions weren't searched for and no barrier was calculated, so a member with no remark on a lower product may be only metastable too. Members can also differ in their cell, as each one's coverage shows, and unlike surfaces in their slab's thickness and in how fully they're ended."], "members": [{"member": "NH2", "note": "0.8 per nm²; N bonded to the surface's C at 1.51 Å; its class is unchecked against measurements", "r²SCAN+rVV10": -0.16, "rev-vdW-DF2": -0.38, "RPBE-D3": -0.17}, {"member": "OH", "note": "0.8 per nm²; O bonded to the surface's C at 1.49 Å; its class is unchecked against measurements", "r²SCAN+rVV10": -0.58, "rev-vdW-DF2": -0.86, "RPBE-D3": -0.59}, {"member": "F", "note": "0.8 per nm²; F bonded to the surface's C at 1.52 Å; its class is unchecked against measurements", "r²SCAN+rVV10": -1.52, "rev-vdW-DF2": -1.88, "RPBE-D3": -1.53}], "agreement": {"margin": 0.05, "all methods": {"on_each_member's_sign": {"agree": 3, "disagree": 0}, "on_each_pair's_order": {"agree": 3, "disagree": 0}}, "rev-vdW-DF2 against r²SCAN+rVV10": {"on_each_member's_sign": {"agree": 3, "disagree": 0}, "on_each_pair's_order": {"agree": 3, "disagree": 0}, "mean_difference": -0.287, "mean_absolute_difference_as_percent_of_the_mean_size": 38.1, "mean_absolute_difference_in_changes_between_members_as_percent_of_their_mean_size": 10.3}, "RPBE-D3 against r²SCAN+rVV10": {"on_each_member's_sign": {"agree": 3, "disagree": 0}, "on_each_pair's_order": {"agree": 3, "disagree": 0}, "mean_difference": -0.01, "mean_absolute_difference_as_percent_of_the_mean_size": 1.3, "mean_absolute_difference_in_changes_between_members_as_percent_of_their_mean_size": 0.0}}}]}